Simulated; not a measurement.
{"material": "P6₃/mmc WSe₂(0001) on P-3m1 HfS₂(0001)", "family": "junctions of semiconductors and insulators", "design": {"substrate": "HfS2", "film": "WSe2", "fit": 1}, "method": "One abrupt interface between two stoichiometric slabs in vacuum, at 0 K, with the film strained to the substrate. Indices are on the axes of each space group's standard setting. Each crystal was relaxed beforehand in r²SCAN+rVV10 in VASP. The learned potential PET-MAD ranked its faces and endings, and with D3 chose the arrangement, and but for magnetic metals and some other magnets set the film's thinning and inner displacements and each slab's far face, which DFT holds as they are. r²SCAN+rVV10 in our DFT code (PAW, 480 eV, dipole correction) relaxed up to 6 Å on each side of the interface, and the same atoms of each slab alone, for up to three pairs of endings. The values are those of the pair with the highest work of separation less the cost of its two cuts, which is the potential's less what the bare slabs gain in DFT. Band edges are those of the unstrained bulk crystals in HSE06, plus any spin–orbit shift from r²SCAN in VASP, lined up by the atoms' potentials in each slab's middle, and followed to the interface along any field there.", "check_against_measurements": {"summary": "The valence offsets were compared with published measurements on 103 pairs, whatever face was measured, and the conduction offsets on 40, many of them derived from measured gaps. They were 0.91 and 0.93 eV off (root mean square). Half of the valence offsets were within 0.38 eV, but 19 missed by over 1 eV, and the worst by 3.9 eV. Sorted afterwards, those with a face that is said to be made neutral by a partly filled plane, or with a warning of a field, did no better than predicting no change, and those with a gap of over 6 eV were about 1.2 eV off. The work and the dipole are unchecked. About a fifth of the library was added after this comparison: most of its magnets, ordered alloys and semimetals, every crystal of over 24 atoms, and those with Pr, Nd or a noble gas.", "properties": {"valence offset": {"bar": "missed, with a mean error in a change of 0.92 eV, against a bar of 0.35 and 1.76 for predicting no change", "least_change_taken_as_resolved": "0.95 eV"}, "conduction offset": {"bar": "missed, with a mean error in a change of 0.70 eV, against a bar of 0.35 and 1.42 for predicting no change", "least_change_taken_as_resolved": "0.95 eV"}}}, "warnings": ["Nothing tests how far the two crystals would react in time, or whether this interface could be grown. Other faces, endings or oxygen contents can give very different values."], "caution": "Some of these results are doubtful; see the notes after them.", "substrate": {"formula": "HfS2", "space_group": "P-3m1", "lattice_lengths_A": [3.63, 3.63, 5.885], "face": "(0001)", "cells_in_the_ending": 1, "outer_planes_before_relaxing": "S, Hf at 1.4 Å, S at 2.9 Å", "on_the_relaxed_bare_face": "each element's outermost atom lies at a depth of 0.0 Å for S and 1.4 Å for Hf", "hse06_gap_eV": 1.85, "r2scan_rvv10_gap_without_spin_orbit_coupling_eV": 1.33, "spin_orbit_coupling_included": true, "bare_ionisation_energy_eV": 6.81, "bare_electron_affinity_eV": 4.96}, "film": {"formula": "WSe2", "space_group": "P6_3/mmc", "lattice_lengths_A": [3.299, 3.299, 13.083], "face": "(0001)", "cells_in_the_ending": 1, "outer_planes_before_relaxing": "Se, W at 1.7 Å", "on_the_relaxed_bare_face": "each element's outermost atom lies at a depth of 0.0 Å for Se and 1.7 Å for W", "note": "The lattice lengths are the unstrained crystal's, and the bare levels the strained film's.", "hse06_gap_eV": 1.42, "r2scan_rvv10_gap_without_spin_orbit_coupling_eV": 1.12, "spin_orbit_coupling_included": true, "bare_ionisation_energy_eV": 4.87, "bare_electron_affinity_eV": 3.45}, "fit": "4 cells of WSe₂(0001) on 3 of HfS₂(0001), with [2-1-10] along [1-100], in 34.2 Å² and 84 atoms; the film is strained by −4.7% and −4.7% in the plane and +3.3% along its normal", "values": {"valence_offset_eV": 1.72, "conduction_offset_eV": 1.29, "work_of_separation_J_per_m2": 0.3, "shortest_distance_across_A": 3.49, "interface_dipole_eV": -0.22, "alignment": "staggered (type II), with the lower conduction edge in HfS₂ and the higher valence edge in WSe₂"}, "standard_errors": {"valence_offset_eV": 0.2, "conduction_offset_eV": 0.2, "interface_dipole_eV": 0.2}, "definitions": {"valence_offset_eV": "The film's valence edge less the substrate's.", "conduction_offset_eV": "The film's conduction edge less the substrate's.", "work_of_separation_J_per_m2": "The energy to part the interface into two relaxed slabs, with the film still strained.", "shortest_distance_across_A": "The shortest distance between an atom of the substrate and one of the film.", "interface_dipole_eV": "How far joining raises the film's levels against the substrate's, from where a common vacuum level puts them.", "standard_errors": "Rough allowances for tied endings, a field in a slab, charge in r²SCAN's bands or a semimetal's gap on the k-mesh. They aren't statistical, and leave out the method's own error."}, "search": ["the learned potential PET-MAD, with D3's dispersion, relaxed 32 placings, and has a work of separation of 0.40 J/m² for this one", "HfS₂ ends, before relaxing and in one cell of its face, in S, Hf at 1.4 Å, S at 2.9 Å", "WSe₂ ends, before relaxing and in one cell of its face, in Se, W at 1.7 Å"], "other_endings": [], "bonding": "shortest distance across 3.49 Å (Se–S, the film's atom first); contacts within 1.17 times their covalent radii and 0.7 Å of both atoms' shortest: none", "structure": {"cell_A": [[0.0, 6.287, 0.0], [-5.445, -3.144, 0.0], [0.0, 0.0, 61.44]], "symbols": "S Hf S S Hf S S Hf S S Hf S S Hf S S Hf S S Hf S S Hf S S Hf S S Hf S S Hf S S Hf S Se W Se Se W Se Se W Se Se W Se Se W Se Se W Se Se W Se Se W Se Se W Se Se W Se Se W Se Se W Se Se W Se Se W Se Se W Se Se W Se", "substrate_atoms": 36, "positions_from_the_learned_potential_A": [[-1.82, 1.04, 6.87], [-3.64, -0.01, 8.31], [-3.63, 2.09, 9.74], [-1.81, 1.05, 12.75], [-3.63, 0.0, 14.19], [-3.63, 2.1, 15.63], [-1.81, 1.05, 18.64], [-3.63, 0.0, 20.08], [-3.63, 2.1, 21.51], [-1.81, 1.06, 24.51], [-3.62, 0.01, 25.94], [-3.62, 2.11, 27.38], [-3.63, 4.18, 6.87], [-0.01, 6.27, 8.31], [-0.0, 2.09, 9.74], [-3.63, -2.1, 12.75], [0.0, 0.0, 14.19], [-5.44, -1.05, 15.63], [-3.63, -2.1, 18.64], [0.0, 0.0, 20.08], [-5.44, -1.05, 21.51], [-3.61, -2.08, 24.51], [-5.43, -3.14, 25.93], [-5.43, -1.05, 27.38], [-0.0, 4.18, 6.87], [-1.82, 3.13, 8.31], [-1.82, 5.23, 9.74], [-0.0, 4.19, 12.75], [-1.81, 3.14, 14.19], [-1.81, 5.24, 15.63], [-0.0, 4.19, 18.64], [-1.81, 3.14, 20.08], [-1.81, 5.24, 21.51], [-5.43, 1.05, 24.51], [-1.8, 3.15, 25.94], [-1.79, -1.03, 27.38], [-1.66, 0.08, 54.57], [-2.57, 1.66, 52.84], [-1.66, 0.08, 51.11], [-2.58, 1.65, 47.75], [-1.68, 0.08, 46.02], [-2.58, 1.65, 44.29], [-1.68, 0.08, 40.98], [-2.58, 1.66, 39.26], [-1.68, 0.08, 37.53], [-2.58, 1.65, 34.16], [-1.68, 0.08, 32.44], [-2.57, 1.65, 30.71], [-1.66, 3.23, 54.57], [-2.57, 4.8, 52.84], [-1.66, 3.23, 51.11], [-2.58, 4.79, 47.75], [-1.68, 3.22, 46.02], [-2.58, 4.79, 44.29], [-1.68, 3.23, 40.98], [-2.58, -1.49, 39.26], [-1.68, 3.23, 37.53], [-2.58, -1.49, 34.16], [-1.68, 3.22, 32.44], [-2.59, -1.49, 30.71], [-4.38, -1.49, 54.57], [-5.29, 0.08, 52.84], [-4.39, -1.49, 51.11], [-5.3, 0.08, 47.75], [-4.4, -1.49, 46.02], [-5.31, 0.08, 44.29], [-4.4, -1.49, 40.98], [-5.31, 0.08, 39.26], [-4.4, -1.49, 37.53], [-5.3, 0.08, 34.16], [-4.4, -1.49, 32.44], [-5.3, 0.09, 30.71], [-4.38, 1.66, 54.57], [-5.29, 3.23, 52.84], [-4.39, 1.65, 51.11], [-5.3, 3.22, 47.75], [-4.4, 1.65, 46.02], [-5.31, 3.22, 44.29], [-4.4, 1.66, 40.98], [-5.31, -3.06, 39.26], [-4.4, 1.66, 37.53], [-5.31, 3.22, 34.16], [-4.4, 1.66, 32.43], [-5.3, 3.22, 30.71]], "relaxed_positions_A": [[-1.82, 1.04, 6.87], [-3.64, -0.01, 8.31], [-3.63, 2.09, 9.74], [-1.81, 1.05, 12.75], [-3.63, 0.0, 14.19], [-3.63, 2.1, 15.63], [-1.81, 1.05, 18.64], [-3.63, 0.0, 20.08], [-3.63, 2.1, 21.51], [-1.81, 1.06, 24.49], [-3.62, 0.01, 25.93], [-3.62, 2.11, 27.37], [-3.63, 4.18, 6.87], [-0.01, 6.27, 8.31], [-0.0, 2.09, 9.74], [-3.63, -2.1, 12.75], [0.0, 0.0, 14.19], [-5.44, -1.05, 15.63], [-3.63, -2.1, 18.64], [0.0, 0.0, 20.08], [-5.44, -1.05, 21.51], [-3.61, -2.09, 24.49], [-5.43, -3.14, 25.92], [-5.43, -1.05, 27.37], [-0.0, 4.18, 6.87], [-1.82, 3.13, 8.31], [-1.82, 5.23, 9.74], [0.0, 4.19, 12.75], [-1.81, 3.14, 14.19], [-1.81, 5.24, 15.63], [0.0, 4.19, 18.64], [-1.81, 3.14, 20.08], [-1.81, 5.24, 21.51], [-5.43, 1.05, 24.49], [-1.8, 3.15, 25.94], [-1.8, -1.03, 27.36], [-1.66, 0.09, 54.52], [-2.57, 1.66, 52.79], [-1.67, 0.09, 51.06], [-2.59, 1.65, 47.7], [-1.68, 0.08, 45.97], [-2.59, 1.65, 44.25], [-1.68, 0.09, 40.94], [-2.59, 1.66, 39.21], [-1.68, 0.09, 37.48], [-2.58, 1.65, 34.18], [-1.67, 0.08, 32.46], [-2.58, 1.65, 30.73], [-1.66, 3.23, 54.52], [-2.57, 4.8, 52.79], [-1.67, 3.23, 51.06], [-2.59, 4.8, 47.7], [-1.68, 3.23, 45.97], [-2.59, 4.8, 44.25], [-1.68, 3.23, 40.94], [-2.59, -1.49, 39.21], [-1.68, 3.23, 37.48], [-2.58, -1.49, 34.18], [-1.67, 3.22, 32.46], [-2.59, -1.5, 30.74], [-4.39, -1.49, 54.52], [-5.3, 0.09, 52.79], [-4.39, -1.49, 51.06], [-5.31, 0.08, 47.7], [-4.4, -1.49, 45.97], [-5.31, 0.08, 44.25], [-4.4, -1.48, 40.94], [-5.31, 0.09, 39.21], [-4.4, -1.48, 37.48], [-5.3, 0.08, 34.18], [-4.4, -1.49, 32.46], [-5.3, 0.09, 30.73], [-4.39, 1.66, 54.52], [-5.3, 3.23, 52.79], [-4.39, 1.66, 51.06], [-5.31, 3.22, 47.7], [-4.4, 1.65, 45.97], [-5.31, 3.22, 44.25], [-4.4, 1.66, 40.94], [-5.31, -3.06, 39.21], [-4.4, 1.66, 37.48], [-5.3, 3.22, 34.18], [-4.39, 1.65, 32.45], [-5.3, 3.22, 30.73]], "largest_force_eV_per_A": 0.021}, "notes_on_the_results": {"warnings": ["In the slab of WSe₂, the elements' potentials have shifted from the bulk's by amounts that differ by 0.30 eV, and their mean places its edges.", "In r²SCAN's narrower gaps the two crystals' bands overlap, so charge that passes between them may make the offsets too small."]}, "run_times": ["structure search with the learned potential PET-MAD and D3 (84 atoms): 64 s on 16 vCPUs (Intel Xeon).", "r²SCAN+rVV10 potentials and edges of a bulk crystal in our DFT code, 2 runs (3 to 6 atoms): 5 to 6 s each on 16 vCPUs (AMD EPYC).", "HSE06 band edges of a bulk crystal in our DFT code, 2 runs (3 to 6 atoms): 8 to 15 s each on 16 vCPUs (AMD EPYC).", "r²SCAN+rVV10 relaxation of a slab in our DFT code, 3 runs (36 to 84 atoms): 23 to 290 s each on 16 vCPUs (AMD EPYC).", "r²SCAN+rVV10 single point of a slab in our DFT code, 3 runs (36 to 84 atoms): 32 to 185 s each on 16 vCPUs (AMD EPYC, Intel Xeon)."]}